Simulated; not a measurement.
{"property": "local vibrational modes of a defect", "host": "wurtzite GaN", "formula": "GaN", "defect": "F on a site of N paired with Ge on a site of Ga", "symbol": "F_N–Ge_Ga", "charge": "+1", "space_group_of_the_host": "P6_3mc", "series": ["Local modes of F on a site of N paired with another defect, in wurtzite GaN", "Local modes of F_N–Ge_Ga in wurtzite GaN, by charge", "Local modes of F_N–Ge_Ga(+1) across hosts"], "method": "Every value is calculated by DFT, and not measured, in the plane-wave PAW program VASP 6.6.1, and is in the meta-GGA r²SCAN unless it's under another method's name. The cell has 72 sites, on the lattice of r²SCAN in our DFT code, with one mean-value k-point, a cutoff of 500 eV and the PAW files F_GW_new, Ga_d_GW, Ge_d and N_GW_new. Its charge has a uniform background, and its forces no correction for that. Each run began with a rough one in PBEsol, from neutral atoms, whose mismatch in charge can set off a BRMIX warning there. The form and spin that it starts from were the lowest at this charge in HSE06, in a search of many sites, shapes and spins in our DFT code, on an earlier build, in which this charge is stable for some Fermi levels. That leaves out states whose carrier spreads into the host's bands. Such a search misses a lower form in about 4% of cases. r²SCAN relaxed that start, and moved the light atom (F#1) by ±0.02 Å along three axes. The other force constants began as the perfect supercell's in r²SCAN, with guessed springs for new bonds. Those that a local mode needs were then calculated, by further moves along it, until at least 95% of it lay along calculated moves. That analysis is by our own code. To compare methods, the screened hybrid HSE06 and the GGAs PBEsol and RPBE were each set to relax the defect in that cell, and to move one light atom there along its stiffest axis. All keep that one lattice. Each method's own would change its values. There is no dispersion term, spin–orbit coupling, temperature or zero-point expansion of the lattice.", "lab_check": "For modes of heavier atoms, r²SCAN passed a check against 45 measured lines in semiconductors, with none in an oxide. It found no mode for one. Its harmonic values of the rest were 2.0% off on average and 9% at worst, and its changes between defects in one host were 8% off, with the right sign in 269 of the 270 that were over 3%. HSE06 was about 2% off, and PBEsol and RPBE 3 to 4% too low. Over both H and heavier atoms, 45 isotope shifts were 4.6% off. Most of the measured lines were read in abstracts, reviews and tables, and no mode in a gap of the host's bands was among them.", "known_error": "In 95 defects in oxides, nitrides and other crystals with wide gaps, a cell of about twice this size changed local modes by 0.5% on average and 2.6% at most, but for one that relaxed otherwise. A 2×2×2 k-mesh changed those of about 120 defects by 0.2% on average and 3% at most. Harder PAW files at 950 eV changed 115 defects' modes by 0.5% on average and 7% at most. Moving every atom changed three defects' by at most 0.2%. A mode near a band's edge can count as local in one cell and not in another, and one can be missed if it's weakly localised, above all in a gap, or if it lies mostly on a displaced neighbour. Under 1,000 cm⁻¹ HSE06's values, which come from its forces, are now and then rough. ", "definitions": "A local mode here lies outside the perfect crystal's phonon bands (over 1% above their top, or in a gap and 2.5% clear of them), and has at least 30% of its kinetic energy on the light atoms and their neighbours. The defect's other atoms may have modes of their own, which are given apart, and only where they were calculated and lie over 2% above the bands. The point group is that of the atoms within about 3 Å of the defect, to 0.05 Å. Modes that it makes degenerate are given as one, at their mean, since the cell's shape and its k-points can split them, and can lower the point group too. Wavenumbers are harmonic unless they're called anharmonic, and are for each element's commonest isotope. Whether a mode shows in infrared absorption or Raman scattering isn't calculated. A light atom's force constants and own wavenumbers are with every other atom held, along its three principal axes, and aren't lines of a spectrum. Its quartiles are those of the wavenumbers among which its kinetic energy along that axis is shared once all atoms move. Inside the host's bands these are rough, since they rest mostly on the perfect crystal's force constants, and are no sharp lines. A small v is a vacancy.", "structure_in_r²SCAN": {"shape": "One Ge lies on a 4-fold site of Ga, with 3 N at 1.97 to 1.98 Å. One F lies 0.93 Å from a 4-fold site of N, with 3 Ga at 2.01 to 2.05 Å and 2 N at 2.59 to 2.60 Å. Those two atoms are 2.76 Å apart.", "point_group": "Cs", "atoms_Å": {"F#1": "0.000 0.000 0.000", "Ga#2": "-0.705 0.428 -1.836", "Ga#3": "-0.698 -1.594 1.059", "Ga#4": "1.021 1.423 1.060", "Ge#5": "-2.208 1.318 1.011"}, "largest_force_left_eV/Å": 0.007}, "electrons_in_r²SCAN": {"net_spin_μB": 0, "least_gap_within_one_spin_at_the_k_point_eV": 2.58, "energies_of_other_net_spins_above_it_unrelaxed_eV": {"2 μB": 2.6}}, "top_of_the_host's_phonon_bands_in_r²SCAN": "742 cm⁻¹, from the force constants of a perfect cell of 156 sites. Those lack the long-range field of the longest longitudinal optical waves, which may lie higher, or in a gap. Without that field a gap among the optical bands can also close, and a mode in it then isn't listed.", "local_modes": "In r²SCAN none was found about F#1, whose motion is shared among the host's own modes, or only weakly localised.", "light_atoms_in_r²SCAN": [{"atom": "F#1", "neighbours_Å": {"Ga#2": 2.013, "Ga#3": 2.037, "Ga#4": 2.047}, "principal_axes": [{"axis": "0.23 -0.72 0.65", "force_constant_eV/Å²": 7.8, "own_wavenumber_cm⁻¹": 334, "quartiles_cm⁻¹": [320, 330, 340]}, {"axis": "0.68 0.60 0.42", "force_constant_eV/Å²": 7.31, "own_wavenumber_cm⁻¹": 323, "quartiles_cm⁻¹": [300, 320, 330]}, {"axis": "-0.70 0.34 0.63", "force_constant_eV/Å²": 5.76, "own_wavenumber_cm⁻¹": 287, "quartiles_cm⁻¹": [260, 290, 300]}]}], "own_wavenumber_of_F#1_along_its_stiffest_axis": {"by_method_cm⁻¹": {"r²SCAN": 334, "HSE06": 325, "PBEsol": 320, "RPBE": 337}, "methods'_range_as_%_of_their_mean": 5.4}, "bonds_by_method_Å": {"mean from F#1 to Ga#2, Ga#3 and Ga#4": {"r²SCAN": 2.032, "HSE06": 2.036, "PBEsol": 2.041, "RPBE": 2.045}}, "host_crystal": {"primitive_cell_Å": ["3.1839 0.0000 0.0000", "-1.5920 2.7574 0.0000", "0.0000 0.0000 5.1846"], "supercell_matrices": {"72 sites": [[-2, 1, 1], [2, -1, 1], [3, 3, 1]]}}, "run_times": ["r²SCAN relaxation, force constants and local modes, in VASP, in the small cell (72 atoms): 2,055 s on 16 vCPUs (AMD EPYC).", "HSE06 relaxation and displacements, in VASP, in the small cell (72 atoms): 1,527 s on 32 vCPUs (AMD EPYC).", "PBEsol relaxation and displacements, in VASP, in the small cell (72 atoms): 325 s on 16 vCPUs (AMD EPYC).", "RPBE relaxation and displacements, in VASP, in the small cell (72 atoms): 355 s on 16 vCPUs (AMD EPYC).", "r²SCAN single point at another spin, in VASP, in the small cell (72 atoms): 223 s on 16 vCPUs (AMD EPYC)."]}